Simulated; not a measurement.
{"title": "On GaN(0001), with three Cl for every four top Ga atoms, one Ga atom takes 2 C₂H₅ in exchange for the surface's halide", "sort": "ligand exchange", "series": [{"series": "On chlorides, heavier halides and chlorinated surfaces, a metal atom takes 2 C₂H₅ in exchange for the surface's halide", "what_changes": "the surface", "here": "GaN(0001), with three Cl for every four top Ga atoms"}, {"series": "On GaN(0001), with three Cl for every four top Ga atoms, one Ga atom takes 2 of an anionic ligand in exchange for the surface's halide", "what_changes": "the ligand", "here": "C₂H₅"}, {"series": "On GaN(0001), with three Cl for every four top Ga atoms, one Ga atom takes one C₂H₅ after another", "what_changes": "their number", "here": 2}], "method": "The structures were to be converged with r²SCAN+rVV10 on a slab, in the DFT code, after any search for them with a learned potential.", "no_result": "DFT gave no minimum for the Ga atom with 2 C₂H₅ on it. As it relaxed the proposed forms, a ligand was no longer bonded to the reacting atom.", "run_times": ["r²SCAN+rVV10 relaxation, with the learned potential PET-MAD choosing the steps, 9 runs (114 to 126 atoms): 104 to 1,075 s each on 16 vCPUs (AMD EPYC, Intel Xeon).", "r²SCAN+rVV10 single point, with a search for lower electronic states, 9 runs (114 to 126 atoms): 192 to 459 s each on 16 vCPUs (AMD EPYC, AMD EPYC 9755, Intel Xeon, Intel Xeon 6975P-C).", "search for low forms with the learned potential PET-MAD and D3(BJ), 4 runs (114 to 126 atoms): 1,419 to 3,644 s each on 16 vCPUs (AMD EPYC).", "rev-vdW-DF2 single point, with a search for lower electronic states, 2 runs (114 to 120 atoms): 169 to 173 s each on 16 vCPUs (Intel Xeon).", "RPBE single point, with a search for lower electronic states, 2 runs (114 to 120 atoms): 128 to 228 s each on 16 vCPUs (AMD EPYC, Intel Xeon).", "HSE06-D3(BJ) single point, with a search for lower electronic states, 2 runs (114 to 120 atoms): 27 to 30 s each on one H100.", "ωB97M-V single point, with a search for lower electronic states, 2 runs (114 to 120 atoms): 77 to 86 s each on one H100.", "search for a molecule's low forms with the learned potential OrbMol-v2, 2 runs (2 to 8 atoms): 9 to 11 s each on 8 vCPUs (AMD EPYC, Intel Xeon).", "r²SCAN+rVV10 relaxation of a molecule in the DFT code, with the learned potential OrbMol-v2 choosing the steps, 2 runs (2 to 8 atoms): 13 to 14 s each on 16 vCPUs (AMD EPYC).", "r²SCAN+rVV10 single point of a molecule in the DFT code, with a search for lower electronic states, 2 runs (2 to 8 atoms): 37 s each on 8 vCPUs (AMD EPYC).", "rev-vdW-DF2 single point of a molecule in the DFT code, with a search for lower electronic states, 2 runs (2 to 8 atoms): 21 to 23 s each on 8 vCPUs (AMD EPYC).", "RPBE single point of a molecule in the DFT code, with a search for lower electronic states, 2 runs (2 to 8 atoms): 9 to 11 s each on 8 vCPUs (AMD EPYC).", "HSE06-D3(BJ) single point of a molecule in the DFT code, with a search for lower electronic states, 2 runs (2 to 8 atoms): 17 to 24 s each on 8 vCPUs (AMD EPYC).", "ωB97M-V single point of a molecule in the DFT code, with a search for lower electronic states, 2 runs (2 to 8 atoms): 60 to 65 s each on 8 vCPUs (AMD EPYC)."]}